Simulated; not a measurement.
{"series": "Interstitials diffusing along the (-101) twin boundary of HfO2 (monoclinic)", "what_changes": "the moving element or its charge", "about": "These values are gathered from the members' own records, and the series may have further members that aren't given here. A pair of members is compared in the methods that have both. The methods disagree on it if two put it in opposite orders, each by more than any stated margin, and it's otherwise too close to tell if one is within that margin. Signs are counted likewise. A percentage is null where the mean size is within the margin. Agreement between methods doesn't show that they're right.", "quantities": [{"quantity": "migration barrier in the easiest direction, in eV", "methods_and_checks": ["r²SCAN forms and saddles in the DFT code, from a learned potential's search, with the other methods as single points on those structures, scaled to their own lattices. They're at 0 K, with one defect in a small periodic cell. Each migration barrier counts from the lowest state in its own cell, so a boundary that binds the mover can have a higher one than the crystal and still carry more. A migration barrier leaves out the cost of forming the defect. A charged cell has no correction for its images. No antisites were sought. DD-PBE0 is a dielectric-dependent hybrid, whose share of exact exchange, 0.22, is one over r²SCAN's electronic permittivity of the host. This sort missed its lab check, of migration barriers in oxides. The mean error of r²SCAN was 2.69 eV for 6 measured activation energies, none in HfO₂ (75% of their size, with all of ours too low). Differences between movers in one oxide were off by 2.33 eV, or 166% of their measured size. A measured one can include the cost of forming the defect, which a migration barrier doesn't."], "members": [{"member": "H as an interstitial, at charge +1", "r²SCAN": 1.07, "HSE06": 1.09, "DD-PBE0": 1.08, "PBEsol": 0.96}, {"member": "the O interstitial, at charge -2", "r²SCAN": 1.12, "HSE06": 1.12, "DD-PBE0": 1.11, "PBEsol": 1.09}, {"member": "the O interstitial, at charge 0", "r²SCAN": 1.44, "HSE06": 1.8, "DD-PBE0": 1.75, "PBEsol": 1.33}], "agreement": {"margin": 0.05, "all methods": {"on_each_member's_sign": {"agree": 3, "disagree": 0}, "on_each_pair's_order": {"agree": 2, "disagree": 0, "too_close_to_tell": 1}}, "HSE06 against r²SCAN": {"on_each_member's_sign": {"agree": 3, "disagree": 0}, "on_each_pair's_order": {"agree": 2, "disagree": 0, "too_close_to_tell": 1}, "mean_difference": 0.127, "mean_absolute_difference_as_percent_of_the_mean_size": 10.5, "mean_absolute_difference_in_changes_between_members_as_percent_of_their_mean_size": 97.3}, "DD-PBE0 against r²SCAN": {"on_each_member's_sign": {"agree": 3, "disagree": 0}, "on_each_pair's_order": {"agree": 2, "disagree": 0, "too_close_to_tell": 1}, "mean_difference": 0.103, "mean_absolute_difference_as_percent_of_the_mean_size": 9.1, "mean_absolute_difference_in_changes_between_members_as_percent_of_their_mean_size": 86.5}, "PBEsol against r²SCAN": {"on_each_member's_sign": {"agree": 3, "disagree": 0}, "on_each_pair's_order": {"agree": 2, "disagree": 0, "too_close_to_tell": 1}, "mean_difference": -0.0833, "mean_absolute_difference_as_percent_of_the_mean_size": 6.9, "mean_absolute_difference_in_changes_between_members_as_percent_of_their_mean_size": 21.6}}}, {"quantity": "migration barrier in the easiest direction less the perfect crystal's, in eV", "methods_and_checks": ["r²SCAN forms and saddles in the DFT code, from a learned potential's search, with the other methods as single points on those structures, scaled to their own lattices. They're at 0 K, with one defect in a small periodic cell. Each migration barrier counts from the lowest state in its own cell, so a boundary that binds the mover can have a higher one than the crystal and still carry more. A migration barrier leaves out the cost of forming the defect. A charged cell has no correction for its images. No antisites were sought. DD-PBE0 is a dielectric-dependent hybrid, whose share of exact exchange, 0.22, is one over r²SCAN's electronic permittivity of the host. This sort missed its lab check, of migration barriers in oxides. The mean error of r²SCAN was 2.69 eV for 6 measured activation energies, none in HfO₂ (75% of their size, with all of ours too low). Differences between movers in one oxide were off by 2.33 eV, or 166% of their measured size. A measured one can include the cost of forming the defect, which a migration barrier doesn't."], "members": [{"member": "H as an interstitial, at charge +1", "r²SCAN": 0.54, "HSE06": 0.56, "DD-PBE0": 0.55, "PBEsol": 0.45}, {"member": "the O interstitial, at charge -2", "r²SCAN": 0.9, "HSE06": 0.88, "DD-PBE0": 0.88, "PBEsol": 0.87}, {"member": "the O interstitial, at charge 0", "r²SCAN": 0.54, "HSE06": 0.55, "DD-PBE0": 0.55, "PBEsol": 0.57}], "agreement": {"margin": 0.05, "all methods": {"on_each_member's_sign": {"agree": 3, "disagree": 0}, "on_each_pair's_order": {"agree": 2, "disagree": 0, "too_close_to_tell": 1}}, "HSE06 against r²SCAN": {"on_each_member's_sign": {"agree": 3, "disagree": 0}, "on_each_pair's_order": {"agree": 2, "disagree": 0, "too_close_to_tell": 1}, "mean_difference": 0.00333, "mean_absolute_difference_as_percent_of_the_mean_size": 2.5, "mean_absolute_difference_in_changes_between_members_as_percent_of_their_mean_size": 11.1}, "DD-PBE0 against r²SCAN": {"on_each_member's_sign": {"agree": 3, "disagree": 0}, "on_each_pair's_order": {"agree": 2, "disagree": 0, "too_close_to_tell": 1}, "mean_difference": 0.0, "mean_absolute_difference_as_percent_of_the_mean_size": 2.0, "mean_absolute_difference_in_changes_between_members_as_percent_of_their_mean_size": 8.3}, "PBEsol against r²SCAN": {"on_each_member's_sign": {"agree": 3, "disagree": 0}, "on_each_pair's_order": {"agree": 2, "disagree": 0, "too_close_to_tell": 1}, "mean_difference": -0.03, "mean_absolute_difference_as_percent_of_the_mean_size": 7.6, "mean_absolute_difference_in_changes_between_members_as_percent_of_their_mean_size": 33.3}}}]}